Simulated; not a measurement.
{"material": "Fd-3m MgAl₂O₄(100) on P2₁/c NdS₂(100)", "family": "junctions of semiconductors and insulators", "design": {"substrate": "NdS2", "film": "MgAl2O4", "fit": 1}, "method": "One abrupt interface between two stoichiometric slabs in vacuum, at 0 K, with the film strained to the substrate. Indices are on the axes of each space group's standard setting. Each crystal was relaxed beforehand in r²SCAN+rVV10 in VASP. The learned potential PET-MAD ranked its faces and endings, and with D3 chose the arrangement, and but for magnetic metals and some other magnets set the film's thinning and inner displacements and each slab's far face, which DFT holds as they are. r²SCAN+rVV10 in our DFT code (PAW, 480 eV, dipole correction) relaxed up to 6 Å on each side of the interface, and the same atoms of each slab alone, for up to three pairs of endings. The values are those of the pair with the highest work of separation less the cost of its two cuts, which is the potential's less what the bare slabs gain in DFT. A further search with PET-MAD and D3 then tried MgAl₂O₄(100) ending in a chessboard of its tetrahedral cations, which needs a doubled cell. Its best pair of endings was relaxed in the same way, with its next if that was within 0.5 J/m², unless the potential put them over 1.5 J/m² behind the first search's best. They're ranked against single points of the first search's leading pair on that build, whose relaxed bare substrate they use where they share it. In that ranking the cuts' costs are from the bare slabs' DFT energies, with the potential's allowance for one face of a slab having relaxed more than the other. Any lead of under 0.4 J/m² then counts as a tie. Band edges are those of the unstrained bulk crystals in HSE06, plus any spin–orbit shift, lined up by the atoms' potentials in each slab's middle, and followed to the interface along any field there. The spin–orbit shifts of NdS₂ are from r²SCAN in VASP.", "check_against_measurements": {"summary": "The valence offsets were compared with published measurements on 103 pairs, whatever face was measured, and the conduction offsets on 40, many of them derived from measured gaps. They were 0.91 and 0.93 eV off (root mean square). Half of the valence offsets were within 0.38 eV, but 19 missed by over 1 eV, and the worst by 3.9 eV. Sorted afterwards, those with a face that is said to be made neutral by a partly filled plane, or with a warning of a field, did no better than predicting no change, and those with a gap of over 6 eV were about 1.2 eV off. The work and the dipole are unchecked. About a fifth of the library was added after this comparison: most of its magnets, ordered alloys and semimetals, every crystal of over 24 atoms, and those with Pr, Nd or a noble gas.", "properties": {"valence offset": {"bar": "missed, with a mean error in a change of 0.92 eV, against a bar of 0.35 and 1.76 for predicting no change", "least_change_taken_as_resolved": "0.95 eV"}, "conduction offset": {"bar": "missed, with a mean error in a change of 0.70 eV, against a bar of 0.35 and 1.42 for predicting no change", "least_change_taken_as_resolved": "0.95 eV"}}}, "known_limit": "Our DFT code often warns that a k-mesh, which is shifted off Γ, lacks the crystal's symmetry. For 107 bulk crystals with that warning, the HSE06 gaps were within 0.1 eV of VASP's. Its effect on the slabs is untested.", "warnings": ["The 4f electrons of Nd are held in the core, as for a trivalent atom, by pslibrary's PAW files with an added f projector that was set by agreement with VASP.", "In real NdS₂, 4f levels can lie inside this gap, which may then be narrower, and neither code has them.", "Nothing tests how far the two crystals would react in time, or whether this interface could be grown. Other faces, endings or oxygen contents can give very different values."], "caution": "Some of these results are doubtful; see the notes after them.", "substrate": {"formula": "NdS2", "space_group": "P2_1/c", "lattice_lengths_A": [8.099, 4.035, 8.038], "face": "(100)", "cells_in_the_ending": 1, "outer_planes_before_relaxing": "S₂, Nd₂ at 0.7 Å, S₄ at 3.0 Å", "on_the_relaxed_bare_face": "each element's outermost atom lies at a depth of 0.0 Å for S and 0.8 Å for Nd", "hse06_gap_eV": 1.02, "r2scan_rvv10_gap_without_spin_orbit_coupling_eV": 0.57, "spin_orbit_coupling_included": true, "bare_ionisation_energy_eV": 6.01, "bare_electron_affinity_eV": 4.99}, "film": {"formula": "MgAl2O4", "space_group": "Fd-3m", "lattice_lengths_A": [8.062, 8.062, 8.062], "face": "(100)", "cells_in_the_ending": 1, "outer_planes_before_relaxing": "AlO₂, Mg at 1.1 Å, Al₂O₄ at 2.1 Å (the cut goes through a plane of Al₂O₄, and leaves it partly filled, with AlO₂)", "on_the_relaxed_bare_face": "each element's outermost atom lies at a depth of 0.0 Å for O, 0.6 Å for Al and 1.2 Å for Mg", "note": "The lattice lengths are the unstrained crystal's, and the bare levels the strained film's.", "hse06_gap_eV": 7.27, "r2scan_rvv10_gap_without_spin_orbit_coupling_eV": 6.22, "spin_orbit_coupling_included": false, "bare_ionisation_energy_eV": null, "bare_electron_affinity_eV": null}, "fit": "2 cells of MgAl₂O₄(100) on 2 of NdS₂(100), with [010] along [001], in 64.9 Å² and 198 atoms; the film is strained by +0.1% and −0.3% in the plane and +0.1% along its normal", "values": {"valence_offset_eV": -2.68, "conduction_offset_eV": 3.57, "work_of_separation_J_per_m2": null, "shortest_distance_across_A": 2.25, "interface_dipole_eV": null, "alignment": "straddling (type I), with the lower conduction edge in NdS₂ and the higher valence edge in NdS₂"}, "standard_errors": {"work_of_separation_J_per_m2": null, "valence_offset_eV": 0.65, "conduction_offset_eV": 0.65, "interface_dipole_eV": null, "shortest_distance_across_A": 0.1}, "definitions": {"valence_offset_eV": "The film's valence edge less the substrate's.", "conduction_offset_eV": "The film's conduction edge less the substrate's.", "work_of_separation_J_per_m2": "The energy to part the interface into two relaxed slabs, with the film still strained.", "shortest_distance_across_A": "The shortest distance between an atom of the substrate and one of the film.", "interface_dipole_eV": "How far joining raises the film's levels against the substrate's, from where a common vacuum level puts them.", "standard_errors": "Rough allowances for tied endings, a field in a slab, charge in r²SCAN's bands or a semimetal's gap on the k-mesh. They aren't statistical, and leave out the method's own error."}, "search": ["NdS₂ ends, before relaxing and in one cell of its face, in S₂, Nd₂ at 0.7 Å, S₄ at 3.0 Å", "MgAl₂O₄ ends, before relaxing and in one cell of its face, in AlO₂, Mg at 1.1 Å, Al₂O₄ at 2.1 Å (the cut goes through a plane of Al₂O₄, and leaves it partly filled, with AlO₂)", "the potential has no spin, and was given La in place of Nd"], "other_endings": null, "bonding": "shortest distance across 2.25 Å (O–Nd, the film's atom first); contacts within 1.17 times their covalent radii and 0.7 Å of both atoms' shortest: O–Nd 6.2 per nm² at 2.25–2.33 Å, Al–S 3.1 per nm² at 2.38–2.40 Å, Mg–S 3.1 per nm² at 2.63–2.64 Å", "structure": {"cell_A": [[0.0, 8.038, 0.0], [-8.07, 0.0, 0.0], [0.0, 0.0, 56.0]], "symbols": "S S Nd Nd S S S S Nd Nd S S S S Nd Nd S S S S Nd Nd S S S S Nd Nd S S S S Nd Nd S S S S Nd Nd S S S S Nd Nd S S S S Nd Nd S S S S Nd Nd S S S S Nd Nd S S S S Nd Nd S S O Al O Mg O O Al Al O O Mg O O Al Al O O Mg O O Al Al O O Mg O O Al Al O O Mg O O Al Al O O Mg O O Al Al O O Mg O O Al Al O O Mg O O Al Al O O Mg O Al O O Al O Mg O O Al Al O O Mg O O Al Al O O Mg O O Al Al O O Mg O O Al Al O O Mg O O Al Al O O Mg O O Al Al O O Mg O O Al Al O O Mg O O Al Al O O Mg O Al O", "substrate_atoms": 72, "positions_from_the_learned_potential_A": [[-2.96, 1.01, 6.72], [-3.09, 5.04, 6.72], [-0.83, 2.97, 7.55], [-1.18, 6.99, 7.55], [-2.64, 3.16, 9.79], [-3.42, 7.18, 9.79], [-1.39, 4.87, 9.84], [-0.62, 0.85, 9.84], [-3.18, 5.05, 12.1], [-2.87, 1.04, 12.1], [-1.05, 7.02, 12.85], [-0.96, 3.01, 12.85], [-2.98, 1.0, 15.0], [-3.07, 5.02, 15.0], [-0.85, 2.97, 15.74], [-1.17, 6.99, 15.74], [-2.64, 3.15, 17.95], [-3.41, 7.17, 17.95], [-1.39, 4.88, 17.99], [-0.63, 0.86, 17.99], [-3.18, 5.06, 20.2], [-2.87, 1.04, 20.2], [-1.05, 7.03, 20.94], [-0.96, 3.01, 20.94], [-2.98, 1.01, 23.1], [-3.07, 5.02, 23.1], [-0.85, 2.98, 23.84], [-1.17, 6.99, 23.84], [-2.62, 3.17, 26.12], [-3.44, 7.17, 26.12], [-1.4, 4.9, 26.18], [-0.64, 0.87, 26.14], [-3.19, 5.07, 28.51], [-2.85, 1.05, 28.33], [-1.0, 7.03, 29.38], [-1.01, 3.07, 29.26], [-7.0, 1.01, 6.72], [-7.13, 5.04, 6.72], [-4.87, 2.97, 7.55], [-5.22, 6.99, 7.55], [-6.67, 3.16, 9.79], [-7.45, 7.18, 9.79], [-5.43, 4.87, 9.84], [-4.66, 0.85, 9.84], [-7.22, 5.05, 12.1], [-6.9, 1.04, 12.1], [-5.09, 7.02, 12.85], [-5.0, 3.01, 12.85], [-7.02, 1.0, 15.0], [-7.11, 5.02, 15.0], [-4.89, 2.97, 15.74], [-5.2, 6.99, 15.74], [-6.68, 3.15, 17.95], [-7.44, 7.17, 17.95], [-5.43, 4.88, 17.99], [-4.66, 0.86, 17.99], [-7.22, 5.06, 20.2], [-6.9, 1.04, 20.2], [-5.09, 7.03, 20.94], [-5.0, 3.01, 20.94], [-7.02, 1.01, 23.1], [-7.11, 5.02, 23.1], [-4.89, 2.98, 23.84], [-5.2, 6.99, 23.84], [-6.65, 3.16, 26.11], [-7.47, 7.2, 26.11], [-5.36, 4.85, 26.11], [-4.7, 0.85, 26.14], [-7.15, 5.1, 28.3], [-7.01, 1.07, 28.48], [-5.09, 7.09, 29.27], [-5.0, 3.0, 29.37], [-6.79, 2.4, 49.28], [-7.2, 0.94, 48.64], [-3.84, 3.41, 48.73], [-5.82, 3.51, 48.11], [-1.16, 2.88, 47.04], [-6.8, 0.73, 46.91], [-7.07, 6.76, 47.0], [-0.9, 4.65, 46.67], [-4.9, 2.53, 46.66], [-7.09, 4.81, 46.93], [-8.04, 1.84, 45.86], [-0.73, 4.78, 44.87], [-7.06, 6.62, 44.99], [-6.91, 4.75, 44.84], [-4.93, 2.72, 44.82], [-5.03, 4.64, 44.74], [-6.84, 2.84, 44.72], [-5.97, 7.72, 43.82], [-5.03, 2.84, 42.93], [-6.83, 4.64, 42.93], [-6.94, 2.74, 42.82], [-4.92, 4.75, 42.82], [-0.77, 2.63, 42.71], [-3.01, 4.85, 42.71], [-7.95, 5.75, 41.81], [-4.81, 4.85, 40.91], [-7.04, 2.63, 40.91], [-6.94, 0.73, 40.8], [-0.88, 2.74, 40.8], [-0.99, 4.64, 40.69], [-6.83, 6.86, 40.69], [-5.93, 3.74, 39.79], [-5.03, 6.86, 38.89], [-2.79, 4.64, 38.89], [-6.94, 6.76, 38.78], [-0.89, 4.75, 38.78], [-4.81, 2.63, 38.67], [-7.05, 4.85, 38.67], [-3.91, 5.75, 37.77], [-0.78, 4.85, 36.87], [-7.04, 6.65, 36.87], [-6.94, 4.75, 36.76], [-4.92, 2.74, 36.76], [-5.03, 4.64, 36.65], [-6.83, 2.84, 36.65], [-1.93, 3.78, 35.75], [-5.03, 2.84, 34.84], [-6.82, 4.65, 34.86], [-6.93, 2.74, 34.74], [-4.92, 4.73, 34.75], [-0.78, 2.63, 34.72], [-7.07, 0.87, 34.6], [-7.9, 5.79, 33.7], [-4.87, 4.9, 32.77], [-7.11, 2.71, 32.84], [-7.0, 0.75, 32.61], [-0.97, 2.76, 32.92], [-0.97, 4.62, 32.6], [-6.78, 6.97, 32.7], [-6.08, 3.85, 31.58], [-6.7, 1.07, 30.8], [-0.92, 4.86, 30.82], [-7.27, 4.94, 30.56], [-2.75, 6.42, 49.28], [-3.17, 4.96, 48.64], [-7.87, 7.43, 48.73], [-1.79, 7.53, 48.11], [-5.19, 6.9, 47.04], [-2.76, 4.75, 46.91], [-3.03, 2.74, 47.0], [-4.94, 0.63, 46.67], [-0.86, 6.55, 46.66], [-3.06, 0.79, 46.93], [-4.01, 5.86, 45.86], [-4.77, 0.76, 44.87], [-3.03, 2.6, 44.99], [-2.87, 0.73, 44.84], [-0.89, 6.74, 44.82], [-0.99, 0.62, 44.74], [-2.8, 6.86, 44.72], [-1.94, 3.7, 43.82], [-1.0, 6.86, 42.93], [-2.79, 0.62, 42.93], [-2.9, 6.76, 42.82], [-0.89, 0.73, 42.82], [-4.81, 6.65, 42.71], [-7.05, 0.83, 42.71], [-3.91, 1.73, 41.81], [-0.78, 0.83, 40.91], [-3.01, 6.65, 40.91], [-2.9, 4.75, 40.8], [-4.92, 6.76, 40.8], [-5.03, 0.62, 40.69], [-2.79, 2.84, 40.69], [-1.89, 7.76, 39.79], [-1.0, 2.84, 38.89], [-6.83, 0.62, 38.89], [-2.9, 2.74, 38.78], [-4.92, 0.73, 38.78], [-0.77, 6.65, 38.67], [-3.01, 0.83, 38.67], [-7.95, 1.73, 37.77], [-4.81, 0.83, 36.87], [-3.01, 2.63, 36.87], [-2.9, 0.73, 36.76], [-0.88, 6.76, 36.76], [-0.99, 0.62, 36.65], [-2.79, 6.86, 36.65], [-5.97, 7.8, 35.75], [-0.99, 6.86, 34.84], [-2.79, 0.63, 34.86], [-2.9, 6.76, 34.74], [-0.88, 0.71, 34.75], [-4.82, 6.65, 34.72], [-3.04, 4.89, 34.6], [-3.86, 1.77, 33.71], [-0.83, 0.88, 32.77], [-3.08, 6.71, 32.84], [-2.98, 4.76, 32.62], [-5.01, 6.78, 32.91], [-4.99, 0.6, 32.6], [-2.75, 2.94, 32.71], [-2.03, 7.86, 31.61], [-2.69, 5.05, 30.8], [-4.91, 0.85, 30.82], [-3.2, 0.91, 30.57]], "relaxed_positions_A": [[-2.96, 1.01, 6.72], [-3.09, 5.04, 6.72], [-0.83, 2.97, 7.55], [-1.18, 6.99, 7.55], [-2.64, 3.16, 9.79], [-3.42, 7.18, 9.79], [-1.39, 4.87, 9.84], [-0.62, 0.85, 9.84], [-3.18, 5.05, 12.1], [-2.87, 1.04, 12.1], [-1.05, 7.02, 12.85], [-0.96, 3.01, 12.85], [-2.98, 1.0, 15.0], [-3.07, 5.02, 15.0], [-0.85, 2.97, 15.74], [-1.17, 6.99, 15.74], [-2.64, 3.15, 17.95], [-3.41, 7.17, 17.95], [-1.39, 4.88, 17.99], [-0.63, 0.86, 17.99], [-3.18, 5.06, 20.2], [-2.87, 1.04, 20.2], [-1.05, 7.03, 20.94], [-0.96, 3.01, 20.94], [-2.98, 1.01, 23.1], [-3.07, 5.02, 23.1], [-0.85, 2.98, 23.84], [-1.17, 6.99, 23.84], [-2.63, 3.16, 26.07], [-3.42, 7.17, 26.06], [-1.42, 4.91, 26.13], [-0.64, 0.89, 26.1], [-3.19, 5.07, 28.44], [-2.85, 1.05, 28.26], [-1.0, 7.06, 29.23], [-0.99, 3.05, 29.14], [-7.0, 1.01, 6.72], [-7.13, 5.04, 6.72], [-4.87, 2.97, 7.55], [-5.22, 6.99, 7.55], [-6.67, 3.16, 9.79], [-7.45, 7.18, 9.79], [-5.43, 4.87, 9.84], [-4.66, 0.85, 9.84], [-7.22, 5.05, 12.1], [-6.9, 1.04, 12.1], [-5.09, 7.02, 12.85], [-5.0, 3.01, 12.85], [-7.02, 1.0, 15.0], [-7.11, 5.02, 15.0], [-4.89, 2.97, 15.74], [-5.2, 6.99, 15.74], [-6.68, 3.15, 17.95], [-7.44, 7.17, 17.95], [-5.43, 4.88, 17.99], [-4.66, 0.86, 17.99], [-7.22, 5.06, 20.2], [-6.9, 1.04, 20.2], [-5.09, 7.03, 20.94], [-5.0, 3.01, 20.94], [-7.02, 1.01, 23.1], [-7.11, 5.02, 23.1], [-4.89, 2.98, 23.84], [-5.2, 6.99, 23.84], [-6.66, 3.17, 26.07], [-7.46, 7.21, 26.06], [-5.36, 4.88, 26.08], [-4.69, 0.86, 26.1], [-7.18, 5.1, 28.22], [-6.98, 1.06, 28.4], [-5.1, 7.06, 29.15], [-5.0, 3.01, 29.23], [-6.79, 2.39, 49.22], [-7.2, 0.93, 48.58], [-3.84, 3.39, 48.67], [-5.82, 3.5, 48.05], [-1.16, 2.87, 46.98], [-6.8, 0.71, 46.84], [-7.06, 6.74, 46.94], [-0.9, 4.64, 46.61], [-4.9, 2.52, 46.6], [-7.09, 4.79, 46.87], [-8.04, 1.83, 45.8], [-0.73, 4.77, 44.81], [-7.06, 6.6, 44.93], [-6.91, 4.73, 44.78], [-4.93, 2.71, 44.76], [-5.03, 4.63, 44.68], [-6.84, 2.83, 44.66], [-5.97, 7.71, 43.76], [-5.03, 2.83, 42.87], [-6.83, 4.63, 42.87], [-6.94, 2.72, 42.76], [-4.92, 4.73, 42.76], [-0.77, 2.62, 42.65], [-3.01, 4.83, 42.65], [-7.95, 5.74, 41.75], [-4.81, 4.84, 40.85], [-7.04, 2.61, 40.85], [-6.94, 0.71, 40.74], [-0.88, 2.72, 40.74], [-0.99, 4.62, 40.63], [-6.83, 6.85, 40.63], [-5.93, 3.73, 39.73], [-5.03, 6.85, 38.83], [-2.79, 4.63, 38.83], [-6.94, 6.74, 38.72], [-0.88, 4.73, 38.72], [-4.81, 2.62, 38.61], [-7.05, 4.83, 38.61], [-3.91, 5.74, 37.71], [-0.78, 4.84, 36.81], [-7.04, 6.63, 36.81], [-6.94, 4.73, 36.7], [-4.92, 2.72, 36.7], [-5.03, 4.62, 36.59], [-6.83, 2.83, 36.59], [-1.93, 3.77, 35.69], [-5.03, 2.83, 34.78], [-6.83, 4.64, 34.79], [-6.93, 2.73, 34.67], [-4.92, 4.72, 34.68], [-0.78, 2.62, 34.65], [-7.07, 0.86, 34.54], [-7.9, 5.78, 33.63], [-4.88, 4.88, 32.7], [-7.12, 2.69, 32.76], [-7.0, 0.74, 32.53], [-0.98, 2.75, 32.85], [-0.97, 4.61, 32.52], [-6.78, 6.96, 32.62], [-6.09, 3.84, 31.49], [-6.68, 1.07, 30.71], [-0.92, 4.81, 30.74], [-7.28, 4.93, 30.47], [-2.75, 6.4, 49.22], [-3.17, 4.95, 48.58], [-7.87, 7.41, 48.67], [-1.79, 7.51, 48.05], [-5.19, 6.89, 46.98], [-2.76, 4.73, 46.84], [-3.03, 2.72, 46.94], [-4.94, 0.62, 46.61], [-0.86, 6.54, 46.6], [-3.06, 0.78, 46.87], [-4.01, 5.85, 45.8], [-4.77, 0.75, 44.81], [-3.03, 2.58, 44.93], [-2.87, 0.71, 44.78], [-0.89, 6.73, 44.76], [-0.99, 0.61, 44.68], [-2.8, 6.85, 44.66], [-1.94, 3.69, 43.76], [-1.0, 6.85, 42.87], [-2.79, 0.61, 42.87], [-2.9, 6.74, 42.76], [-0.88, 0.71, 42.76], [-4.81, 6.64, 42.65], [-7.05, 0.82, 42.65], [-3.91, 1.72, 41.75], [-0.78, 0.82, 40.85], [-3.01, 6.63, 40.85], [-2.9, 4.73, 40.74], [-4.92, 6.74, 40.74], [-5.03, 0.61, 40.63], [-2.79, 2.83, 40.63], [-1.89, 7.75, 39.73], [-1.0, 2.83, 38.83], [-6.83, 0.61, 38.83], [-2.9, 2.72, 38.72], [-4.92, 0.71, 38.72], [-0.77, 6.64, 38.61], [-3.01, 0.82, 38.61], [-7.95, 1.72, 37.71], [-4.81, 0.82, 36.81], [-3.01, 2.61, 36.81], [-2.9, 0.71, 36.7], [-0.88, 6.74, 36.7], [-0.99, 0.61, 36.59], [-2.79, 6.85, 36.59], [-5.97, 7.79, 35.69], [-0.99, 6.84, 34.77], [-2.79, 0.62, 34.79], [-2.9, 6.75, 34.67], [-0.88, 0.7, 34.69], [-4.82, 6.64, 34.65], [-3.04, 4.87, 34.54], [-3.86, 1.76, 33.63], [-0.83, 0.86, 32.7], [-3.08, 6.7, 32.76], [-2.98, 4.75, 32.54], [-5.01, 6.77, 32.84], [-4.99, 0.6, 32.52], [-2.75, 2.93, 32.62], [-2.03, 7.85, 31.51], [-2.68, 5.05, 30.71], [-4.92, 0.82, 30.73], [-3.21, 0.88, 30.47]], "largest_force_eV_per_A": 0.054}, "notes_on_the_results": {"warnings": ["MgAl₂O₄'s bare levels, and so the dipole, are those of its partly filled plane, and may be far from a real surface's. So may the line-up, where the crystals hardly bond.", "Another arrangement ties with the reported one, so its values could have come first."], "why_null": "Values of bare_ionisation_energy_eV, bare_electron_affinity_eV, work_of_separation_J_per_m2, interface_dipole_eV and other_endings that aren't known to be sound are left out."}, "run_times": ["structure search with the learned potential PET-MAD and D3 (198 atoms): 490 s on 16 vCPUs (AMD EPYC).", "r²SCAN+rVV10 potentials and edges of a bulk crystal in our DFT code, 2 runs (12 to 14 atoms): 4 to 9 s each on 16 vCPUs (AMD EPYC).", "HSE06 band edges of a bulk crystal in our DFT code (12 atoms): 29 s on 16 vCPUs (AMD EPYC).", "HSE06 band edges of a bulk crystal in our DFT code (14 atoms): 11 s on 16 vCPUs (Intel Xeon).", "r²SCAN+rVV10 relaxation of a slab in our DFT code, 3 runs (72 to 198 atoms): 56 to 339 s each on 16 vCPUs (Intel Xeon).", "r²SCAN+rVV10 single point of a slab in our DFT code, 3 runs (72 to 198 atoms): 109 to 619 s each on 16 vCPUs (Intel Xeon).", "structure search with the learned potential PET-MAD and D3 (198 atoms): 757 s on 16 vCPUs (AMD EPYC).", "r²SCAN+rVV10 single point of a slab in our DFT code, 2 runs (198 atoms): 156 to 672 s each on 32 vCPUs (Intel Xeon).", "r²SCAN+rVV10 single point of a slab in our DFT code, 2 runs (72 to 126 atoms): 75 to 83 s each on 16 vCPUs (AMD EPYC, Intel Xeon).", "potentials and band edges of a bulk crystal in our DFT code, in r²SCAN+rVV10, 2 runs (12 to 14 atoms): 4 to 9 s each on 16 vCPUs (AMD EPYC).", "r²SCAN+rVV10 relaxation of a slab in our DFT code (198 atoms): 371 s on 16 vCPUs (AMD EPYC).", "r²SCAN+rVV10 relaxation of a slab in our DFT code (126 atoms): 78 s on 8 vCPUs (AMD EPYC).", "r²SCAN+rVV10 single point of a slab in our DFT code (126 atoms): 101 s on 8 vCPUs (AMD EPYC).", "energies of bare slabs, with their faces cut and relaxed, in the learned potential PET-MAD with D3 (126 atoms): 112 s on 4 vCPUs (AMD EPYC).", "HSE06 band edges of NdS₂, at listed points and over the zone, in our DFT code (12 atoms): 14 s on 16 vCPUs (AMD EPYC).", "HSE06 band edges of MgAl₂O₄, at listed points and over the zone, in our DFT code (14 atoms): 17 s on 16 vCPUs (AMD EPYC)."]}